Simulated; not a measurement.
{"formula": "La4AgCu6S10", "space_group": "P-1", "property": "Bader charges", "method": {"name": "r²SCAN, with Bader's analysis of the density", "program": "our DFT code", "known_error": "In our tests on over 100 crystals, our DFT code's and VASP's mean charges of an element differed by 0.01 e in the median, and by about 0.3 e at most, in perchlorates, where our DFT code's match a calculation with all the electrons."}, "notes": ["Sites are numbered by element in the order of the structure's list, and are given only where an element's atoms differ by 0.05 e or more.", "A Bader charge is not an oxidation state: in a salt it's usually smaller, and in an alloy it also counts how the atoms share the space.", "Our own script averages the atoms' charges, and gives any maximum of the density on a bond between two like atoms of a non-metal or metalloid to those atoms.", "Electrons between the atoms, as in an electride, count as an atom's unless the density has a maximum there."], "caution": "The crystal's structure or ground state is in some doubt; see the notes after the results.", "structure": {"cell": {"a": 6.62, "b": 7.367, "c": 8.855, "alpha": 83.46, "beta": 73.9, "gamma": 89.46}, "sites": [["Ag", "1a", 0, 0, 0], ["La", "2i", 0.2268, 0.4236, 0.675], ["La", "2i", 0.4465, 0.0886, 0.2493], ["Cu", "2i", 0.0575, 0.8383, 0.5539], ["Cu", "2i", 0.1685, 0.3986, 0.0737], ["Cu", "2i", 0.2628, 0.7046, 0.1543], ["S", "2i", 0.0274, 0.9086, 0.2954], ["S", "2i", 0.1779, 0.4053, 0.3295], ["S", "2i", 0.1827, 0.6804, 0.9179], ["S", "2i", 0.3894, 0.2129, 0.9235], ["S", "2i", 0.4111, 0.7699, 0.5027]], "relaxed_in": "r²SCAN", "starting_structure": "a guess, made by putting other elements into another crystal's structure, and relaxing or resizing it with learned potentials"}, "values": {"mean_charges_e": {"Ag": 0.48, "La": 1.9, "Cu": 0.49, "S": -1.1}, "charges_of_unlike_sites_e": {"S1": -1.04, "S2": -1.1, "S3": -1.04, "S4": -1.12, "S5": -1.22}, "mean_basin_volumes_Å3": {"Ag": 17.8, "La": 20.5, "Cu": 12.6, "S": 23.7}}, "ground_state": {"method": "r²SCAN", "program": "our DFT code", "energy_above_hull_meV_per_atom": 15, "magnetic_order": "none"}, "notes_on_the_results": {"notes": ["The remaining notes are on the crystal's structure and ground state.", "The ground state's Fermi level lies about 0.2 eV below a gap of about 1.8 eV, with 1 hole between them for every 21 atoms. A functional without exact exchange, or a high symmetry, can spread out a carrier that the real crystal traps."]}, "run_times": {"this_property": ["Our DFT code, r²SCAN single point with Bader charges (21 atoms, 240 k-points): 51 s on 16 vCPUs (AMD EPYC)."]}}